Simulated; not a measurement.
{"formula": "Y2Ru3Pd", "space_group": "R-3m", "property": "orbital make-up of the electronic states", "method": {"name": "r²SCAN, with Löwdin's projections of the states", "program": "our DFT code", "known_error": "In our tests on 61 crystals, our DFT code and VASP agreed within 0.05 eV on a centre and 1 point on a share nine times in ten, but another choice of orbitals often changes a share by 10 to 60% of itself, and typically moves a centre by 0.1 eV, or by 0.3 for an early metal's d and 0.7 for a metal's p."}, "notes": ["Our DFT code projects the states on free atoms' orbitals, made orthogonal by Löwdin's method, and our own script averages over energy, so counts and shares are approximate.", "A shell's centre is the mean energy of the middle 80% of its filled states, over all its element's atoms, and its marks are the means around their 10% and 90% points. Its count includes its share of the bonds, so a formally empty shell has one too.", "Energies are from the Fermi level, and states are counted down to −12 eV, or −17 for Y 4d. A shell may have gaps between its marks, so its centre is a mean and needn't be a level. Weight in a distant band can pull a mark far out, and the centre too.", "Densities of states are of both spins, and are converged to about 5%, except beside narrow peaks and in dips. Those at the Fermi level are averaged over about 0.1 eV, so beside a steep edge they take in its tail.", "The rest of the states lies in shells that aren't named, such as most elements' outer s, or in no orbital, as between the atoms. Most metals' empty p shells aren't projected on, so their neighbours' counts and shares take in part of that weight.", "The d shell of Y is wide enough to take in part of the neighbours' states, so its weight in the filled states and at the Fermi level can be too high."], "values": {"filled_shells": {"Y 4d": {"electrons_per_atom": 2.0, "centre_eV": -2.48, "lower_mark_eV": -4.5, "upper_mark_eV": -0.7}, "Ru 4d": {"electrons_per_atom": 7.3, "centre_eV": -2.56, "lower_mark_eV": -4.6, "upper_mark_eV": -0.7}, "Pd 4d": {"electrons_per_atom": 9.2, "centre_eV": -3.73, "lower_mark_eV": -4.9, "upper_mark_eV": -1.7}}, "states_at_the_fermi_level_per_eV_per_atom": 0.48, "mean_states_per_eV_per_atom_in_ranges_from_the_fermi_level": {"−1.5 to 0 eV": 0.89, "−0.3 to 0 eV": 0.51, "0 to 0.3 eV": 0.91, "0 to 1.5 eV": 0.87}, "shares_at_the_fermi_level_percent": {"Ru 4d": 75, "Y 4d": 14, "Pd 4d": 2, "the rest": 9}, "states_at_the_fermi_level_per_eV_per_atom_of_its_element": {"Y 4d": 0.21, "Ru 4d": 0.71, "Pd 4d": 0.071}}, "structure": {"cell": {"a": 5.218, "c": 13.629}, "sites": [["Y", "6c", 0, 0, 0.3805], ["Ru", "9d", 0.5, 0, 0.5], ["Pd", "3a", 0, 0, 0]], "relaxed_in": "r²SCAN", "starting_structure": "a guess, made by putting other elements into another crystal's structure, and relaxing or resizing it with learned potentials"}, "ground_state": {"method": "r²SCAN", "program": "our DFT code", "energy_above_hull_meV_per_atom": 41, "magnetic_order": "none"}, "notes_on_the_results": {"notes": ["Within 1.5 eV of the Fermi level the density of states, per eV and atom and averaged over about 0.1 eV, is highest (1.39) at +0.30 eV. Within 1.5 eV of the Fermi level it is lowest (0.45) at −0.05 eV."]}, "run_times": {"this_property": ["Our DFT code, r²SCAN single point with density of states (6 atoms, 8×8×8 k-mesh, 15×15×15 k-mesh for the density of states): 19 s on 16 vCPUs (AMD EPYC)."]}}